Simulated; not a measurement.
{"formula": "Zr6PdGe2", "space_group": "P-62m", "property": "plasma frequency and Fermi velocity", "method": {"name": "r²SCAN", "program": "The DFT code and BoltzTraP2 26.3.1", "known_error": "In our tests on 28 metals, its plasma frequencies missed the measured ones by 13% in the median and were mostly too high, most of all in the magnets Fe and FeSn, at 1.7 and 2.6 times the measured."}, "notes": ["BoltzTraP2 interpolated the bands from 247 irreducible k-points. The sums over the Fermi surface are at 300 K, without spin–orbit coupling. The plasma frequency is Drude's, unscreened. All electrons are taken to have one mean free path λ, which isn't calculated. Correlations that make electrons heavier are left out."], "structure": {"cell": {"a": 7.634, "c": 3.629}, "sites": [["Zr", "3f", 0.4112, 0, 0], ["Zr", "3g", 0.7379, 0, 0.5], ["Pd", "1a", 0, 0, 0], ["Ge", "2d", "1/3", "2/3", 0.5]], "relaxed_in": "r²SCAN", "starting_structure": "a guess, made by putting other elements into a known structure and scaling its cell"}, "values": {"plasma_frequency_eV": 2.94, "rms_fermi_velocity_1e5_m_per_s": 2.78, "resistivity_times_mean_free_path_1e-16_ohm_m2": 17.0, "lowest_plasma_frequency_eV": 1.9, "highest_plasma_frequency_eV": 4.33, "resistivity_times_mean_free_path_along_best_axis_1e-16_ohm_m2": 8.34, "resistivity_times_mean_free_path_along_worst_axis_1e-16_ohm_m2": 35.5}, "ground_state": {"method": "r²SCAN", "program": "dft", "energy_above_hull_meV_per_atom": 71, "magnetic_order": "none"}, "notes_on_the_results": {"notes": ["The plasma frequency is 1.90 eV in the ab plane and 4.33 along c, with a root mean square of 2.94. On their own k-mesh, these sums have 0.87 states per eV and atom at the Fermi level.", "The resistivity times λ is 35.5 × 10⁻¹⁶ Ω m² in the ab plane and 8.34 along c, with a harmonic mean of 17.0."]}, "run_times": {"this_property": ["r²SCAN single point with band energies (9 atoms, 275 k-points, bands at 49 k-points): 19 s on 4 vCPUs (AMD EPYC).", "r²SCAN single point with band energies, 4 runs (9 atoms, 275 k-points): from 11 s (bands at 120 k-points) to 20 s (bands at 320 k-points) on 16 vCPUs (AMD EPYC), summing to 62 s.", "BoltzTraP2, band interpolation and Boltzmann transport, 3 runs (9 atoms, 9 bands): from 3 s (49 irreducible k-points) to 4 s (247 irreducible k-points) on 4 vCPUs (AMD EPYC), summing to 10 s.", "Together these used 18 vCPU-minutes."]}}